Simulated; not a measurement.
{"formula": "CaRh2Ga3", "space_group": "P6/mmm", "property": "orbital make-up of the electronic states", "method": {"name": "r²SCAN, with Löwdin's projections of the states", "program": "our DFT code", "known_error": "In our tests on 61 crystals, our DFT code and VASP agreed within 0.05 eV on a centre and 1 point on a share nine times in ten, but another choice of orbitals often changes a share by 10 to 60% of itself, and typically moves a centre by 0.1 eV, or by 0.3 for an early metal's d and 0.7 for a metal's p."}, "notes": ["Our DFT code projects the states on free atoms' orbitals, made orthogonal by Löwdin's method, and our own script averages over energy, so counts and shares are approximate.", "A shell's centre is the mean energy of the middle 80% of its filled states, over all its element's atoms, and its marks are the means around their 10% and 90% points. Its count includes its share of the bonds, so a formally empty shell has one too.", "Energies are from the Fermi level, and states are counted down to −12 eV, or −17 for Ga 4s and Ga 4p. A shell may have gaps between its marks, so its centre is a mean and needn't be a level. Weight in a distant band can pull a mark far out, and the centre too.", "Densities of states are of both spins, and are converged to about 5%, except beside narrow peaks and in dips. Those at the Fermi level are averaged over about 0.1 eV, so beside a steep edge they take in its tail.", "The rest of the states lies in shells that aren't named, such as most elements' outer s, or in no orbital, as between the atoms. Most metals' empty p shells aren't projected on, so their neighbours' counts and shares take in part of that weight.", "The empty d shell of Ca is projected on for the shares, and not for the counts.", "The d shell of Ca is wide enough to take in part of the neighbours' states, so its weight at the Fermi level can be too high."], "values": {"filled_shells": {"Rh 4d": {"electrons_per_atom": 8.5, "centre_eV": -2.68, "lower_mark_eV": -4.7, "upper_mark_eV": -1.2}, "Ga 4s": {"electrons_per_atom": 1.1, "centre_eV": -7.27, "lower_mark_eV": -9.6, "upper_mark_eV": -3.3}, "Ga 4p": {"electrons_per_atom": 2.3, "centre_eV": -3.58, "lower_mark_eV": -7.7, "upper_mark_eV": -0.6}}, "states_at_the_fermi_level_per_eV_per_atom": 0.58, "mean_states_per_eV_per_atom_in_ranges_from_the_fermi_level": {"−1.5 to 0 eV": 0.49, "−0.3 to 0 eV": 0.56, "0 to 0.3 eV": 0.46, "0 to 1.5 eV": 0.4}, "shares_at_the_fermi_level_percent": {"Rh 4d": 46, "Ga 4p": 39, "Ca 3d": 7, "Ga 4s": 3, "the rest": 5}, "states_at_the_fermi_level_per_eV_per_atom_of_its_element": {"Ca 3d": 0.24, "Rh 4d": 0.81, "Ga 4s": 0.036, "Ga 4p": 0.45}}, "structure": {"cell": {"a": 9.312, "c": 4.117}, "sites": [["Ca", "1a", 0, 0, 0], ["Ca", "2d", "1/3", "2/3", 0.5], ["Rh", "6l", 0.1846, 0.3692, 0], ["Ga", "3f", 0.5, 0, 0], ["Ga", "6k", 0.2901, 0, 0.5]], "relaxed_in": "r²SCAN", "starting_structure": "a guess, made by putting other elements into another crystal's structure, and relaxing or resizing it with learned potentials"}, "ground_state": {"method": "r²SCAN", "program": "our DFT code", "energy_above_hull_meV_per_atom": 6, "magnetic_order": "none"}, "notes_on_the_results": {"notes": ["Within 1.5 eV of the Fermi level the density of states, per eV and atom and averaged over about 0.1 eV, is highest (0.81) at −1.30 eV. Within 1.5 eV of the Fermi level it is lowest (0.29) at −0.70 eV.", "The remaining notes are on the crystal's structure and ground state.", "The crystal lies 6 meV per atom above another structure of this formula, one built by analogy with a form of CaCo₂Ga₃, in space group Cmcm."]}, "run_times": {"this_property": ["Our DFT code, r²SCAN single point with density of states, 2 runs (18 atoms, 225 k-points, 1,024-point k-mesh for the density of states): 25 to 43 s each on 16 vCPUs.", "Of these, the runs added for the analysis of the shells (methods run: r²SCAN) used 11 vCPU-minutes.", "Of these, the runs added for the analysis of the Fermi level (methods run: r²SCAN) used 6.7 vCPU-minutes.", "A calculation may also rest on runs that weren't added for it."]}}